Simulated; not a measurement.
{"material": "Fm-3m Cu(111) on R-3m RbErS₂(0001)", "family": "metals on semiconductors and insulators", "design": {"substrate": "RbErS2", "film": "Cu", "fit": 1}, "method": "One abrupt interface between two stoichiometric slabs in vacuum, at 0 K, with the film strained to the substrate. Indices are on the axes of each space group's standard setting. Each crystal was relaxed beforehand in r²SCAN+rVV10 in VASP. The learned potential PET-MAD ranked its faces and endings, and with D3 chose the arrangement, and but for magnetic metals and some other magnets set the film's thinning and inner displacements and each slab's far face, which DFT holds as they are. r²SCAN+rVV10 in our DFT code (PAW, 480 eV, dipole correction) relaxed up to 6 Å on each side of the interface, and the same atoms of each slab alone, for up to three pairs of endings. The values are those of the pair with the highest work of separation less the cost of its two cuts, which is the potential's less what the bare slabs gain in DFT. Band edges are those of the unstrained bulk crystals in HSE06, plus any spin–orbit shift from r²SCAN in VASP, lined up by the atoms' potentials in each slab's middle, and followed to the interface along any field there.", "check_against_measurements": {"summary": "The barriers were compared with published measurements on 249 pairs, whatever face was measured and with a pair's two barriers related by its measured gap, and were 0.45 eV off for electrons and 0.53 for holes (root mean square), with the largest misses on wide gaps. Their differences between two substrates under one metal beat predicting none, though for electrons only narrowly without the gaps of over 5 eV, but those between two metals on one substrate didn't: they were 0.44 eV off against 0.38, though 70% of those measured at 0.2 eV or more had the right sign. The works were compared with those of 62 pairs, mostly from liquid drops on ceramics or glass and then raised by 28% (the median by which the solid metals' calculated surface energies exceed their liquids' measured surface tensions), and were 0.76 J/m² too high on average, most of all on nitrides, SiC and diamond, and their differences were worse than predicting none (1.04 against 0.54 J/m²). The dipole is unchecked. Where two metals' barriers were calculated to differ by 0.65 eV or more, the measured difference was typically a third of that, so a ranking of metals is the calculation's, and may not hold in real contacts. The 25 electron barriers that were calculated at 0.6 eV or less, with 1.5 eV or more for holes, were 0.5 eV too low on average. About a fifth of the library was added after this comparison: most of its magnets, ordered alloys and semimetals, every crystal of over 24 atoms, and those with Pr, Nd or a noble gas. Eleven electron barriers with those metals, seven of them Cr's, were then 0.77 eV off, or 0.43 without Cr on BN, which was 2.2 eV too low. Three more were stopped unfinished.", "properties": {"electron barrier": {"bar": "missed, with an error in a change of substrate of 0.63 eV, against a bar of 0.40 and 1.31 for predicting no change", "least_change_taken_as_resolved": "0.65 eV"}, "hole barrier": {"bar": "missed, with an error in a change of substrate of 0.80 eV, against a bar of 0.40 and 1.71 for predicting no change", "least_change_taken_as_resolved": "0.8 eV"}}, "failed": {"a barrier's change between two metals on one substrate": "an error of 0.44 eV, against a bar of 0.40 and 0.38 for predicting no change", "work of separation": "an error in a change of 1.04 J/m², against a bar of 0.45 and 0.54 for predicting no change"}}, "warnings": ["The 4f electrons of Er are held in the core, as for a trivalent atom, by pslibrary's PAW files with an added f projector that was set by agreement with VASP.", "Nothing tests how far the two crystals would react in time, or whether this interface could be grown. Other faces, endings or oxygen contents can give very different values."], "caution": "Some of these results are doubtful; see the notes after them.", "substrate": {"formula": "RbErS2", "space_group": "R-3m", "lattice_lengths_A": [3.999, 3.999, 22.825], "face": "(0001)", "cells_in_the_ending": 2, "outer_planes_before_relaxing": "Rb, S₂ at 2.3 Å", "on_the_relaxed_bare_face": "each element's outermost atom lies at a depth of 0.0 Å for Rb, 2.0 Å for S and 3.5 Å for Er", "hse06_gap_eV": 3.16, "r2scan_rvv10_gap_without_spin_orbit_coupling_eV": 2.63, "spin_orbit_coupling_included": true, "bare_ionisation_energy_eV": 2.02, "bare_electron_affinity_eV": -1.14}, "film": {"formula": "Cu", "space_group": "Fm-3m", "lattice_lengths_A": [3.569, 3.569, 3.569], "face": "(111)", "cells_in_the_ending": 1, "outer_planes_before_relaxing": "Cu, Cu at 2.1 Å", "note": "The lattice lengths are the unstrained crystal's, and the bare levels the strained film's.", "bare_work_function_eV": 4.73}, "fit": "14 cells of Cu(111) on 6 of RbErS₂(0001), with [2-31] along [1-100], in 83.1 Å² and 156 atoms; the film is strained by +3.7% and +3.7% in the plane and −2.4% along its normal", "values": {"electron_barrier_eV": 2.88, "hole_barrier_eV": 0.29, "work_of_separation_J_per_m2": 0.37, "shortest_distance_across_A": 3.33, "interface_dipole_eV": 3.0}, "standard_errors": {"electron_barrier_eV": 0.2, "hole_barrier_eV": 0.2, "interface_dipole_eV": 0.2}, "definitions": {"electron_barrier_eV": "The substrate's conduction edge less the Fermi level.", "hole_barrier_eV": "The Fermi level less the substrate's valence edge.", "work_of_separation_J_per_m2": "The energy to part the interface into two relaxed slabs, with the film still strained.", "shortest_distance_across_A": "The shortest distance between an atom of the substrate and one of the film.", "interface_dipole_eV": "How far joining raises the film's levels against the substrate's, from where a common vacuum level puts them.", "standard_errors": "Rough allowances for tied endings, a field in a slab, charge in r²SCAN's bands or a semimetal's gap on the k-mesh. They aren't statistical, and leave out the method's own error."}, "search": ["the learned potential PET-MAD, with D3's dispersion, relaxed 32 placings, and has a work of separation of 0.50 J/m² for this one", "RbErS₂(0001) is made neutral by a partly filled outer plane, and ends, before relaxing and in 2 cells of its face, in Rb, S₂ at 2.3 Å", "the potential has no spin, and was given Y in place of Er"], "other_endings": [], "bonding": "shortest distance across 3.33 Å (Cu–Rb, the film's atom first); contacts within 1.17 times their covalent radii and 0.7 Å of both atoms' shortest: Cu–Rb 9.6 per nm² at 3.33–3.96 Å", "structure": {"cell_A": [[-5.999, -3.463, 0.0], [5.999, -10.39, 0.0], [0.0, 0.0, 50.4]], "symbols": "Rb S S Er Er S S Rb Rb S S Er Er S S Rb Rb S S Er Er S S Rb Rb S S Er Er S S Rb Rb S S Er Er S S Rb Rb S S Er Er S S Rb Rb S S Er Er S S Rb Rb S S Er Er S S Rb Rb S S Er Er S S Rb Cu Cu Cu Cu Cu Cu Cu Cu Cu Cu Cu Cu Cu Cu Cu Cu Cu Cu Cu Cu Cu Cu Cu Cu Cu Cu Cu Cu Cu Cu Cu Cu Cu Cu Cu Cu Cu Cu Cu Cu Cu Cu Cu Cu Cu Cu Cu Cu Cu Cu Cu Cu Cu Cu Cu Cu Cu Cu Cu Cu Cu Cu Cu Cu Cu Cu Cu Cu Cu Cu Cu Cu Cu Cu Cu Cu Cu Cu Cu Cu Cu Cu Cu Cu", "substrate_atoms": 72, "positions_from_the_learned_potential_A": [[-0.02, -6.94, 7.41], [-2.0, -8.08, 9.49], [-0.01, -4.62, 9.47], [2.01, -5.77, 10.95], [-2.02, -5.78, 10.98], [0.01, -6.92, 12.47], [1.98, -3.47, 12.47], [-0.0, -4.62, 14.79], [-2.0, -8.08, 14.79], [-2.0, -5.77, 17.13], [2.0, -5.77, 17.13], [2.0, -3.46, 18.59], [-0.0, -6.93, 18.59], [0.0, -4.62, 20.05], [-2.0, -8.08, 20.05], [2.0, -5.77, 22.4], [-2.0, -5.77, 22.4], [-0.02, -6.93, 24.64], [-3.99, -6.92, 24.64], [-2.02, -8.09, 26.21], [0.01, -4.61, 26.17], [1.99, -5.77, 27.62], [-2.0, -5.76, 27.64], [0.02, -6.9, 29.82], [-2.02, -3.48, 7.41], [-4.0, -4.62, 9.49], [3.99, -11.55, 9.47], [0.01, -2.3, 10.95], [1.98, -12.71, 10.98], [-1.99, -3.46, 12.47], [5.98, -10.4, 12.47], [-2.0, -1.15, 14.79], [-4.0, -4.62, 14.79], [-4.0, -2.31, 17.13], [-0.0, -2.31, 17.13], [-0.0, -0.0, 18.59], [-2.0, -3.46, 18.59], [-2.0, -1.15, 20.05], [-4.0, -4.62, 20.05], [-0.0, -2.31, 22.4], [-4.0, -2.31, 22.4], [-2.02, -3.47, 24.64], [0.01, -13.84, 24.65], [-4.02, -4.63, 26.21], [4.01, -11.54, 26.18], [-0.01, -2.31, 27.62], [2.0, -12.69, 27.65], [-2.01, -3.47, 29.83], [1.98, -10.4, 7.41], [-0.0, -11.54, 9.49], [1.99, -8.08, 9.47], [4.01, -9.23, 10.95], [-0.02, -9.25, 10.98], [2.01, -10.38, 12.47], [3.98, -6.93, 12.47], [2.0, -8.08, 14.79], [-0.0, -11.54, 14.79], [-0.0, -9.24, 17.13], [4.0, -9.24, 17.13], [4.0, -6.93, 18.59], [2.0, -10.39, 18.59], [2.0, -8.08, 20.05], [0.0, -11.54, 20.05], [4.0, -9.24, 22.4], [-0.0, -9.24, 22.4], [1.98, -10.4, 24.64], [-1.99, -10.38, 24.64], [-0.02, -11.56, 26.22], [2.01, -8.08, 26.18], [3.99, -9.24, 27.63], [0.0, -9.22, 27.65], [2.0, -10.38, 29.84], [-1.53, -7.91, 42.99], [-2.95, -7.41, 41.02], [-1.81, -6.42, 39.03], [-1.52, -7.9, 37.04], [-2.95, -7.41, 35.05], [-1.81, -6.41, 33.08], [3.62, -6.92, 42.99], [2.19, -6.42, 41.02], [-2.67, -8.89, 39.03], [3.62, -6.91, 37.05], [2.2, -6.42, 35.06], [-2.66, -8.89, 33.07], [1.05, -7.41, 42.99], [-0.38, -6.92, 41.02], [0.76, -5.92, 39.03], [1.05, -7.4, 37.05], [-0.39, -6.91, 35.06], [0.76, -5.92, 33.1], [-0.67, -12.36, 42.99], [3.9, -8.4, 41.02], [-0.95, -10.87, 39.03], [-0.67, -12.36, 37.05], [3.9, -8.4, 35.05], [-0.95, -10.87, 33.07], [2.76, -9.39, 42.99], [1.33, -8.9, 41.02], [2.48, -7.9, 39.03], [2.76, -9.38, 37.05], [1.33, -8.88, 35.07], [2.46, -7.9, 33.07], [0.19, -9.88, 42.99], [-1.24, -9.39, 41.02], [-0.1, -8.4, 39.03], [0.19, -9.88, 37.05], [-1.24, -9.39, 35.06], [-0.09, -8.4, 33.09], [-4.95, -3.95, 42.99], [5.62, -10.38, 41.02], [0.76, -12.85, 39.03], [-4.95, -3.94, 37.04], [5.62, -10.38, 35.05], [0.77, -12.84, 33.07], [-1.53, -0.98, 42.99], [3.04, -10.88, 41.02], [4.19, -9.88, 39.03], [-1.52, -0.97, 37.05], [3.05, -10.87, 35.07], [4.19, -9.88, 33.08], [1.9, -11.86, 42.99], [0.47, -11.37, 41.02], [1.62, -10.38, 39.03], [1.9, -11.86, 37.05], [0.46, -11.37, 35.06], [1.61, -10.37, 33.12], [-3.24, -5.93, 42.99], [-4.67, -5.43, 41.02], [-3.52, -4.44, 39.03], [-3.24, -5.92, 37.04], [-4.67, -5.43, 35.05], [-3.53, -4.44, 33.08], [0.19, -2.96, 42.99], [-1.24, -2.46, 41.02], [-0.1, -1.47, 39.03], [0.19, -2.95, 37.05], [-1.23, -2.45, 35.06], [-0.1, -1.47, 33.07], [-2.38, -3.45, 42.99], [-3.81, -2.96, 41.02], [-2.67, -1.96, 39.03], [-2.38, -3.44, 37.05], [-3.81, -2.95, 35.06], [-2.67, -1.95, 33.09], [1.9, -4.94, 42.99], [0.47, -4.44, 41.02], [1.62, -3.45, 39.03], [1.91, -4.93, 37.05], [0.48, -4.43, 35.07], [1.62, -3.45, 33.07], [-0.67, -5.43, 42.99], [-2.1, -4.94, 41.02], [-0.95, -3.94, 39.03], [-0.67, -5.42, 37.05], [-2.1, -4.93, 35.06], [-0.94, -3.94, 33.1]], "relaxed_positions_A": [[-0.02, -6.94, 7.41], [-2.0, -8.08, 9.49], [-0.01, -4.62, 9.47], [2.01, -5.77, 10.95], [-2.02, -5.78, 10.98], [0.01, -6.92, 12.47], [1.98, -3.47, 12.47], [0.0, -4.62, 14.79], [-2.0, -8.08, 14.79], [-2.0, -5.77, 17.13], [2.0, -5.77, 17.13], [2.0, -3.46, 18.59], [0.0, -6.93, 18.59], [0.0, -4.62, 20.05], [-2.0, -8.08, 20.05], [2.0, -5.77, 22.4], [-2.0, -5.77, 22.4], [-0.01, -6.93, 24.72], [-3.99, -6.92, 24.73], [-2.02, -8.09, 26.23], [0.01, -4.61, 26.19], [1.99, -5.78, 27.63], [-1.99, -5.77, 27.64], [0.01, -6.92, 29.81], [-2.02, -3.48, 7.41], [-4.0, -4.62, 9.49], [3.99, -11.55, 9.47], [0.01, -2.3, 10.95], [1.98, -12.71, 10.98], [-1.99, -3.46, 12.47], [5.98, -10.4, 12.47], [-2.0, -1.15, 14.79], [-4.0, -4.62, 14.79], [-4.0, -2.31, 17.13], [0.0, -2.31, 17.13], [0.0, 0.0, 18.59], [-2.0, -3.46, 18.59], [-2.0, -1.15, 20.05], [-4.0, -4.62, 20.05], [0.0, -2.31, 22.4], [-4.0, -2.31, 22.4], [-2.01, -3.47, 24.73], [0.01, -13.85, 24.73], [-4.02, -4.63, 26.23], [4.01, -11.54, 26.19], [-0.01, -2.31, 27.63], [2.01, -12.69, 27.64], [-2.0, -3.46, 29.82], [1.98, -10.4, 7.41], [-0.0, -11.54, 9.49], [1.99, -8.08, 9.47], [4.01, -9.23, 10.95], [-0.02, -9.25, 10.98], [2.01, -10.38, 12.47], [3.98, -6.93, 12.47], [2.0, -8.08, 14.79], [0.0, -11.54, 14.79], [0.0, -9.24, 17.13], [4.0, -9.24, 17.13], [4.0, -6.93, 18.59], [2.0, -10.39, 18.59], [2.0, -8.08, 20.05], [0.0, -11.54, 20.05], [4.0, -9.24, 22.4], [0.0, -9.24, 22.4], [1.99, -10.4, 24.73], [-1.99, -10.38, 24.73], [-0.02, -11.55, 26.23], [2.01, -8.07, 26.19], [3.99, -9.24, 27.63], [0.01, -9.23, 27.64], [2.0, -10.39, 29.82], [-1.51, -7.89, 42.99], [-2.94, -7.4, 41.02], [-1.8, -6.4, 39.03], [-1.52, -7.9, 37.04], [-2.96, -7.41, 35.04], [-1.81, -6.41, 33.09], [3.63, -6.9, 42.99], [2.2, -6.41, 41.02], [-2.65, -8.88, 39.03], [3.63, -6.91, 37.04], [2.19, -6.42, 35.05], [-2.67, -8.89, 33.08], [1.06, -7.4, 42.99], [-0.37, -6.9, 41.02], [0.78, -5.91, 39.03], [1.05, -7.39, 37.04], [-0.39, -6.91, 35.06], [0.76, -5.92, 33.1], [-0.65, -12.34, 42.99], [3.92, -8.39, 41.02], [-0.94, -10.86, 39.03], [-0.66, -12.35, 37.04], [3.9, -8.4, 35.04], [-0.95, -10.87, 33.08], [2.77, -9.38, 42.99], [1.34, -8.88, 41.02], [2.49, -7.89, 39.03], [2.77, -9.38, 37.04], [1.32, -8.89, 35.07], [2.46, -7.9, 33.08], [0.2, -9.87, 42.99], [-1.23, -9.38, 41.02], [-0.08, -8.38, 39.03], [0.2, -9.87, 37.04], [-1.25, -9.39, 35.05], [-0.09, -8.4, 33.1], [-4.94, -3.93, 42.99], [5.63, -10.37, 41.02], [0.78, -12.83, 39.03], [-4.95, -3.94, 37.04], [5.61, -10.38, 35.04], [0.77, -12.84, 33.08], [-1.51, -0.96, 42.99], [3.06, -10.86, 41.02], [4.2, -9.87, 39.03], [-1.51, -0.97, 37.04], [3.04, -10.87, 35.07], [4.18, -9.88, 33.08], [1.92, -11.85, 42.99], [0.49, -11.36, 41.02], [1.63, -10.36, 39.03], [1.91, -11.85, 37.04], [0.46, -11.37, 35.05], [1.62, -10.37, 33.12], [-3.23, -5.91, 42.99], [-4.65, -5.42, 41.02], [-3.51, -4.42, 39.03], [-3.23, -5.92, 37.04], [-4.68, -5.43, 35.04], [-3.52, -4.43, 33.09], [0.2, -2.94, 42.99], [-1.23, -2.45, 41.02], [-0.08, -1.45, 39.03], [0.2, -2.95, 37.04], [-1.24, -2.46, 35.06], [-0.1, -1.47, 33.08], [-2.37, -3.44, 42.99], [-3.8, -2.94, 41.02], [-2.65, -1.95, 39.03], [-2.38, -3.44, 37.04], [-3.82, -2.96, 35.05], [-2.67, -1.96, 33.1], [1.92, -4.92, 42.99], [0.49, -4.43, 41.02], [1.63, -3.43, 39.03], [1.91, -4.93, 37.04], [0.47, -4.44, 35.06], [1.62, -3.45, 33.07], [-0.65, -5.42, 42.99], [-2.08, -4.92, 41.02], [-0.94, -3.93, 39.03], [-0.66, -5.42, 37.04], [-2.11, -4.94, 35.06], [-0.95, -3.95, 33.11]], "largest_force_eV_per_A": 0.009}, "notes_on_the_results": {"known_limit": "Against measurements of liquid metals on crystals with a gap, this method's works of separation did worse than predicting no change. They are those of ideal, clean faces, and can be many times the measured ones, above all on diamond, SiC and nitrides. Where our DFT code holds a lanthanide's 4f shell in the core, it uses pslibrary's PAW files with an added f projector. That projector was set by agreement with VASP, so a repeat in VASP isn't wholly independent. ", "warnings": ["Alone, the slab of RbErS₂ has states deep in its gap, as a face that isn't fully reconstructed does. Its bare levels, the dipole and the work may therefore be far from a real surface's, and so may the line-up where the crystals hardly bond.", "The Fermi level has reached r²SCAN's own valence band, whose carriers hold it back, so the barriers are less sure. The edges are read just behind the relaxed atoms."]}, "run_times": ["structure search with the learned potential PET-MAD and D3 (156 atoms): 131 s on 16 vCPUs (Intel Xeon).", "r²SCAN+rVV10 potentials and edges of a bulk crystal in our DFT code (4 atoms): 11 s on 16 vCPUs (Intel Xeon).", "HSE06 band edges of a bulk crystal in our DFT code (4 atoms): 19 s on 16 vCPUs (AMD EPYC).", "r²SCAN+rVV10 relaxation of a slab in our DFT code, 3 runs (72 to 156 atoms): 37 to 1,359 s each on 16 vCPUs (AMD EPYC).", "r²SCAN+rVV10 single point of a slab in our DFT code (156 atoms): 862 s on 60 vCPUs (Intel Xeon).", "r²SCAN+rVV10 single point of a slab in our DFT code, 2 runs (72 to 84 atoms): 107 to 118 s each on 16 vCPUs (AMD EPYC, Intel Xeon)."]}